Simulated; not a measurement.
{"material": "Pbcn W₂C(010) on F-43m ErAuSn(110)", "family": "metals on semiconductors and insulators", "design": {"substrate": "ErAuSn", "film": "W2C", "fit": 1}, "method": "One abrupt interface between two stoichiometric slabs in vacuum, at 0 K, with the film strained to the substrate. Indices are on the axes of each space group's standard setting. Each crystal was relaxed beforehand in r²SCAN+rVV10 in VASP. The learned potential PET-MAD ranked its faces and endings, and with D3 chose the arrangement, and but for magnetic metals and some other magnets set the film's thinning and inner displacements and each slab's far face, which DFT holds as they are. r²SCAN+rVV10 in our DFT code (PAW, 480 eV, dipole correction) relaxed up to 6 Å on each side of the interface, and the same atoms of each slab alone, for up to three pairs of endings. The values are those of the pair whose joined cell has the lowest energy in that DFT, once their unlike far faces are allowed for. The joined cells have the same atoms, and what one far face costs more than another is taken from single points of the same method, on slabs as wide as one repeat of the ending, which have those far faces, as the potential relaxed them, under the same top. Band edges are those of the unstrained bulk crystals in HSE06, plus any spin–orbit shift, lined up by the atoms' potentials in each slab's middle, and followed to the interface along any field there. The spin–orbit shifts of ErAuSn are HSE06's own, on that build. They're how far the whole zone's edges move, against the mean potential, when the coupling is turned on.", "check_against_measurements": {"summary": "The barriers were compared with published measurements on 249 pairs, whatever face was measured and with a pair's two barriers related by its measured gap, and were 0.45 eV off for electrons and 0.53 for holes (root mean square), with the largest misses on wide gaps. Their differences between two substrates under one metal beat predicting none, though for electrons only narrowly without the gaps of over 5 eV, but those between two metals on one substrate didn't: they were 0.44 eV off against 0.38, though 70% of those measured at 0.2 eV or more had the right sign. The works were compared with those of 62 pairs, mostly from liquid drops on ceramics or glass and then raised by 28% (the median by which the solid metals' calculated surface energies exceed their liquids' measured surface tensions), and were 0.76 J/m² too high on average, most of all on nitrides, SiC and diamond, and their differences were worse than predicting none (1.04 against 0.54 J/m²). The dipole is unchecked. Where two metals' barriers were calculated to differ by 0.65 eV or more, the measured difference was typically a third of that, so a ranking of metals is the calculation's, and may not hold in real contacts. The 25 electron barriers that were calculated at 0.6 eV or less, with 1.5 eV or more for holes, were 0.5 eV too low on average. About a fifth of the library was added after this comparison: most of its magnets, ordered alloys and semimetals, every crystal of over 24 atoms, and those with Pr, Nd or a noble gas. Eleven electron barriers with those metals, seven of them Cr's, were then 0.77 eV off, or 0.43 without Cr on BN, which was 2.2 eV too low. Three more were stopped unfinished.", "properties": {"electron barrier": {"bar": "missed, with an error in a change of substrate of 0.63 eV, against a bar of 0.40 and 1.31 for predicting no change", "least_change_taken_as_resolved": "0.65 eV"}, "hole barrier": {"bar": "missed, with an error in a change of substrate of 0.80 eV, against a bar of 0.40 and 1.71 for predicting no change", "least_change_taken_as_resolved": "0.8 eV"}}, "failed": {"a barrier's change between two metals on one substrate": "an error of 0.44 eV, against a bar of 0.40 and 0.38 for predicting no change", "work of separation": "an error in a change of 1.04 J/m², against a bar of 0.45 and 0.54 for predicting no change"}}, "known_limit": "Against measurements of liquid metals on crystals with a gap, this method's works of separation did worse than predicting no change. They are those of ideal, clean faces, and can be many times the measured ones, above all on diamond, SiC and nitrides. Where our DFT code holds a lanthanide's 4f shell in the core, it uses pslibrary's PAW files with an added f projector. That projector was set by agreement with VASP, so a repeat in VASP isn't wholly independent. Our DFT code often warns that a k-mesh, which is shifted off Γ, lacks the crystal's symmetry. For 107 bulk crystals with that warning, the HSE06 gaps were within 0.1 eV of VASP's. Its effect on the slabs is untested.", "warnings": ["The 4f electrons of Er are held in the core, as for a trivalent atom, by pslibrary's PAW files with an added f projector that was set by agreement with VASP.", "Nothing tests how far the two crystals would react in time, or whether this interface could be grown. Other faces, endings or oxygen contents can give very different values."], "caution": "Some of these results are doubtful; see the notes after them.", "substrate": {"formula": "ErAuSn", "space_group": "F-43m", "lattice_lengths_A": [6.618, 6.618, 6.618], "face": "(110)", "cells_in_the_ending": 1, "outer_planes_before_relaxing": "ErAuSn, ErAuSn at 2.3 Å", "on_the_relaxed_bare_face": "each element's outermost atom lies at a depth of 0.0 Å for Sn, 0.2 Å for Er and 0.3 Å for Au", "hse06_gap_eV": 0.02, "r2scan_rvv10_gap_without_spin_orbit_coupling_eV": 0.1, "spin_orbit_coupling_included": true, "bare_ionisation_energy_eV": 3.94, "bare_electron_affinity_eV": 3.92}, "film": {"formula": "W2C", "space_group": "Pbcn", "lattice_lengths_A": [4.705, 6.063, 5.194], "face": "(010)", "cells_in_the_ending": 1, "outer_planes_before_relaxing": "W₂C, W₂C at 1.5 Å", "on_the_relaxed_bare_face": "each element's outermost atom lies at a depth of 0.0 Å for C and 0.4 Å for W", "note": "The lattice lengths are the unstrained crystal's, and the bare levels the strained film's.", "bare_work_function_eV": 4.53}, "fit": "4 cells of W₂C(010) on 3 of ErAuSn(110), with [100] along [1-10], in 92.9 Å² and 186 atoms; the film is strained by −0.5% and −4.4% in the plane and +2.4% along its normal", "values": {"electron_barrier_eV": 0.12, "hole_barrier_eV": -0.1, "work_of_separation_J_per_m2": 3.24, "shortest_distance_across_A": 2.3, "interface_dipole_eV": 0.48}, "standard_errors": {"electron_barrier_eV": 0.2, "hole_barrier_eV": 0.2, "interface_dipole_eV": 0.2}, "definitions": {"electron_barrier_eV": "The substrate's conduction edge less the Fermi level.", "hole_barrier_eV": "The Fermi level less the substrate's valence edge.", "work_of_separation_J_per_m2": "The energy to part the interface into two relaxed slabs, with the film still strained.", "shortest_distance_across_A": "The shortest distance between an atom of the substrate and one of the film.", "interface_dipole_eV": "How far joining raises the film's levels against the substrate's, from where a common vacuum level puts them.", "standard_errors": "Rough allowances for tied endings, a field in a slab, charge in r²SCAN's bands or a semimetal's gap on the k-mesh. They aren't statistical, and leave out the method's own error."}, "search": ["the learned potential PET-MAD, with D3's dispersion, relaxed 32 placings of 2 pairs of endings, and has a work of separation of 3.12 J/m² for this one", "ErAuSn ends, before relaxing and in one cell of its face, in ErAuSn, ErAuSn at 2.3 Å", "W₂C ends, before relaxing and in one cell of its face, in W₂C, W₂C at 1.5 Å", "the potential has no spin, and was given Y in place of Er"], "other_endings": null, "bonding": "shortest distance across 2.30 Å (C–Er, the film's atom first); contacts within 1.17 times their covalent radii and 0.7 Å of both atoms' shortest: C–Er 3.2 per nm² at 2.30–2.43 Å, C–Sn 1.1 per nm² at 2.37 Å, W–Au 6.5 per nm² at 2.70–3.32 Å, W–Sn 5.4 per nm² at 2.81–2.97 Å, W–Er 3.2 per nm² at 2.95–3.04 Å", "structure": {"cell_A": [[4.679, 0.0, 0.0], [0.0, 19.853, 0.0], [0.0, 0.0, 48.0]], "symbols": "Er Au Sn Er Au Sn Er Au Sn Er Au Sn Er Au Sn Er Au Sn Er Au Sn Er Au Sn Er Au Sn Er Au Sn Er Au Sn Er Au Sn Er Au Sn Er Au Sn Er Au Sn Er Au Sn Er Au Sn Er Au Sn Er Au Sn Er Au Sn Er Au Sn Er Au Sn Er Au Sn Er Au Sn Er Au Sn Er Au Sn Er Au Sn Er Au Sn Er Au Sn Er Au Sn W W C C W W W W C C W W W W C C W W W W C C W W W W C C W W W W C C W W W W C C W W W W C C W W W W C C W W W W C C W W W W C C W W W W C C W W W W C C W W W W C C W W W W C C W W W W C C W W", "substrate_atoms": 90, "positions_from_the_learned_potential_A": [[2.34, 3.33, 6.86], [4.68, 1.53, 6.83], [2.34, 19.8, 6.65], [0.0, 0.03, 9.18], [2.34, 4.99, 9.22], [4.68, 3.33, 9.19], [2.34, 3.31, 11.58], [0.0, 1.65, 11.58], [2.34, 0.0, 11.58], [0.0, 0.0, 13.92], [2.34, 4.96, 13.92], [0.0, 3.31, 13.92], [2.34, 3.31, 16.26], [0.0, 1.65, 16.26], [2.34, 0.0, 16.26], [0.0, 0.0, 18.6], [2.34, 4.96, 18.6], [0.0, 3.31, 18.6], [2.34, 3.31, 20.94], [0.0, 1.65, 20.94], [2.34, 0.0, 20.94], [0.0, 0.0, 23.28], [2.34, 4.96, 23.28], [0.0, 3.31, 23.28], [2.28, 3.3, 25.64], [4.63, 1.63, 25.61], [2.34, 19.82, 25.65], [0.12, 0.05, 28.04], [2.02, 4.78, 28.08], [4.53, 3.15, 28.01], [2.34, 9.95, 6.86], [4.68, 8.14, 6.83], [2.34, 6.57, 6.65], [0.0, 6.65, 9.18], [2.34, 11.61, 9.22], [4.68, 9.95, 9.19], [2.34, 9.93, 11.58], [0.0, 8.27, 11.58], [2.34, 6.62, 11.58], [0.0, 6.62, 13.92], [2.34, 11.58, 13.92], [0.0, 9.93, 13.92], [2.34, 9.93, 16.26], [0.0, 8.27, 16.26], [2.34, 6.62, 16.26], [0.0, 6.62, 18.6], [2.34, 11.58, 18.6], [0.0, 9.93, 18.6], [2.34, 9.93, 20.94], [0.0, 8.27, 20.94], [2.34, 6.62, 20.94], [0.0, 6.62, 23.28], [2.34, 11.58, 23.28], [0.0, 9.93, 23.28], [2.27, 9.97, 25.75], [4.58, 8.24, 25.68], [2.19, 6.59, 25.69], [4.2, 6.54, 28.14], [2.69, 11.99, 28.22], [1.12, 9.25, 28.67], [2.34, 16.57, 6.86], [4.68, 14.76, 6.83], [2.34, 13.19, 6.65], [0.0, 13.26, 9.18], [2.34, 18.22, 9.22], [4.68, 16.57, 9.19], [2.34, 16.54, 11.58], [0.0, 14.89, 11.58], [2.34, 13.24, 11.58], [0.0, 13.24, 13.92], [2.34, 18.2, 13.92], [0.0, 16.54, 13.92], [2.34, 16.54, 16.26], [0.0, 14.89, 16.26], [2.34, 13.24, 16.26], [0.0, 13.24, 18.6], [2.34, 18.2, 18.6], [0.0, 16.54, 18.6], [2.34, 16.54, 20.94], [0.0, 14.89, 20.94], [2.34, 13.24, 20.94], [0.0, 13.24, 23.28], [2.34, 18.2, 23.28], [0.0, 16.54, 23.28], [2.43, 16.5, 25.55], [0.12, 14.84, 25.62], [2.5, 13.19, 25.71], [0.61, 13.92, 28.38], [2.37, 18.17, 28.0], [0.03, 16.82, 27.72], [3.45, 11.32, 40.97], [0.9, 9.41, 40.97], [2.18, 12.85, 41.35], [2.18, 10.36, 39.7], [0.94, 12.01, 39.67], [3.42, 13.68, 39.66], [1.05, 9.56, 38.08], [3.31, 11.17, 38.08], [4.52, 12.85, 38.06], [4.52, 10.37, 36.57], [3.32, 13.66, 36.54], [1.05, 12.03, 36.55], [3.4, 11.18, 35.0], [0.98, 9.55, 35.0], [2.18, 12.85, 34.98], [2.19, 10.36, 33.51], [0.98, 12.04, 33.47], [3.39, 13.66, 33.47], [1.09, 9.52, 31.94], [3.36, 11.15, 31.95], [4.53, 12.82, 31.86], [4.51, 10.37, 30.28], [3.23, 13.68, 30.56], [1.12, 11.86, 30.53], [3.45, 6.36, 40.97], [0.9, 4.44, 40.97], [2.18, 7.89, 41.35], [2.18, 5.4, 39.7], [0.94, 7.05, 39.67], [3.42, 8.71, 39.66], [1.05, 4.6, 38.08], [3.31, 6.2, 38.08], [4.52, 7.88, 38.06], [4.52, 5.4, 36.57], [3.32, 8.69, 36.54], [1.05, 7.07, 36.55], [3.4, 6.22, 35.0], [0.98, 4.58, 35.0], [2.2, 7.89, 34.98], [2.2, 5.4, 33.51], [1.0, 7.07, 33.48], [3.42, 8.68, 33.47], [1.04, 4.58, 31.95], [3.37, 6.23, 31.97], [4.58, 7.87, 31.86], [4.6, 5.45, 30.32], [3.35, 8.78, 30.51], [1.22, 6.96, 30.54], [3.45, 1.39, 40.97], [0.9, 19.33, 40.97], [2.18, 2.92, 41.35], [2.18, 0.44, 39.7], [0.94, 2.09, 39.67], [3.42, 3.75, 39.66], [1.05, 19.49, 38.08], [3.31, 1.24, 38.08], [4.52, 2.92, 38.06], [4.52, 0.44, 36.57], [3.32, 3.73, 36.54], [1.05, 2.11, 36.55], [3.38, 1.24, 34.97], [0.97, 19.47, 34.97], [2.18, 2.91, 34.97], [2.16, 0.44, 33.45], [0.95, 2.11, 33.46], [3.39, 3.72, 33.46], [1.03, 19.48, 31.85], [3.24, 1.32, 31.86], [4.48, 2.95, 31.81], [4.42, 0.47, 30.3], [3.26, 3.97, 30.45], [0.98, 2.05, 30.44], [3.45, 16.28, 40.97], [0.9, 14.37, 40.97], [2.18, 17.81, 41.35], [2.18, 15.33, 39.7], [0.94, 16.98, 39.67], [3.42, 18.64, 39.66], [1.05, 14.53, 38.08], [3.31, 16.13, 38.08], [4.52, 17.81, 38.06], [4.52, 15.33, 36.57], [3.32, 18.62, 36.54], [1.05, 17.0, 36.55], [3.39, 16.14, 34.97], [0.97, 14.52, 34.97], [2.17, 17.8, 34.95], [2.16, 15.33, 33.44], [0.95, 17.0, 33.42], [3.37, 18.61, 33.44], [1.05, 14.5, 31.83], [3.29, 16.15, 31.82], [4.52, 17.8, 31.78], [4.39, 15.29, 30.2], [3.18, 18.75, 30.52], [1.03, 16.86, 30.38]], "relaxed_positions_A": [[2.34, 3.33, 6.86], [4.68, 1.53, 6.83], [2.34, 19.8, 6.65], [0.0, 0.03, 9.18], [2.34, 4.99, 9.22], [4.68, 3.33, 9.19], [2.34, 3.31, 11.58], [0.0, 1.65, 11.58], [2.34, 0.0, 11.58], [0.0, 0.0, 13.92], [2.34, 4.96, 13.92], [0.0, 3.31, 13.92], [2.34, 3.31, 16.26], [0.0, 1.65, 16.26], [2.34, 0.0, 16.26], [0.0, 0.0, 18.6], [2.34, 4.96, 18.6], [0.0, 3.31, 18.6], [2.34, 3.31, 20.94], [0.0, 1.65, 20.94], [2.34, 0.0, 20.94], [0.0, 0.0, 23.28], [2.34, 4.96, 23.28], [0.0, 3.31, 23.28], [2.26, 3.32, 25.66], [4.61, 1.66, 25.56], [2.31, 19.84, 25.6], [0.04, 0.08, 27.96], [1.97, 4.82, 28.02], [4.52, 3.16, 27.98], [2.34, 9.95, 6.86], [4.68, 8.14, 6.83], [2.34, 6.57, 6.65], [0.0, 6.65, 9.18], [2.34, 11.61, 9.22], [4.68, 9.95, 9.19], [2.34, 9.93, 11.58], [0.0, 8.27, 11.58], [2.34, 6.62, 11.58], [0.0, 6.62, 13.92], [2.34, 11.58, 13.92], [0.0, 9.93, 13.92], [2.34, 9.93, 16.26], [0.0, 8.27, 16.26], [2.34, 6.62, 16.26], [0.0, 6.62, 18.6], [2.34, 11.58, 18.6], [0.0, 9.93, 18.6], [2.34, 9.93, 20.94], [0.0, 8.27, 20.94], [2.34, 6.62, 20.94], [0.0, 6.62, 23.28], [2.34, 11.58, 23.28], [0.0, 9.93, 23.28], [2.37, 10.0, 25.76], [4.67, 8.28, 25.69], [2.23, 6.6, 25.65], [4.17, 6.5, 28.1], [2.68, 12.08, 28.16], [1.08, 9.21, 28.54], [2.34, 16.57, 6.86], [4.68, 14.76, 6.83], [2.34, 13.19, 6.65], [0.0, 13.26, 9.18], [2.34, 18.22, 9.22], [4.68, 16.57, 9.19], [2.34, 16.54, 11.58], [0.0, 14.89, 11.58], [2.34, 13.24, 11.58], [0.0, 13.24, 13.92], [2.34, 18.2, 13.92], [0.0, 16.54, 13.92], [2.34, 16.54, 16.26], [0.0, 14.89, 16.26], [2.34, 13.24, 16.26], [0.0, 13.24, 18.6], [2.34, 18.2, 18.6], [0.0, 16.54, 18.6], [2.34, 16.54, 20.94], [0.0, 14.89, 20.94], [2.34, 13.24, 20.94], [0.0, 13.24, 23.28], [2.34, 18.2, 23.28], [0.0, 16.54, 23.28], [2.39, 16.52, 25.56], [0.07, 14.88, 25.59], [2.47, 13.21, 25.66], [0.57, 13.93, 28.3], [2.3, 18.27, 27.95], [-0.03, 16.85, 27.72], [3.46, 11.31, 40.9], [0.91, 9.4, 40.9], [2.19, 12.84, 41.29], [2.19, 10.35, 39.64], [0.95, 12.0, 39.6], [3.43, 13.67, 39.6], [1.06, 9.55, 38.01], [3.32, 11.16, 38.01], [4.53, 12.83, 38.0], [4.53, 10.35, 36.51], [3.32, 13.65, 36.48], [1.06, 12.02, 36.48], [3.39, 11.17, 34.94], [0.99, 9.54, 34.95], [2.18, 12.84, 34.9], [2.2, 10.35, 33.42], [0.98, 12.01, 33.41], [3.4, 13.66, 33.41], [1.08, 9.52, 31.87], [3.35, 11.14, 31.87], [4.53, 12.82, 31.8], [4.52, 10.36, 30.2], [3.24, 13.69, 30.49], [1.1, 11.87, 30.47], [3.46, 6.35, 40.9], [0.91, 4.43, 40.9], [2.19, 7.87, 41.29], [2.19, 5.39, 39.64], [0.95, 7.04, 39.6], [3.43, 8.7, 39.6], [1.06, 4.59, 38.01], [3.32, 6.19, 38.01], [4.53, 7.87, 38.0], [4.53, 5.39, 36.51], [3.32, 8.68, 36.48], [1.06, 7.06, 36.48], [3.4, 6.2, 34.94], [0.99, 4.57, 34.94], [2.2, 7.87, 34.91], [2.2, 5.4, 33.42], [0.99, 7.06, 33.42], [3.42, 8.68, 33.41], [1.05, 4.58, 31.86], [3.36, 6.23, 31.86], [4.57, 7.87, 31.78], [4.6, 5.43, 30.22], [3.34, 8.79, 30.42], [1.2, 6.95, 30.46], [3.46, 1.38, 40.9], [0.91, 19.32, 40.9], [2.19, 2.91, 41.29], [2.19, 0.42, 39.64], [0.95, 2.07, 39.6], [3.43, 3.74, 39.6], [1.06, 19.48, 38.01], [3.32, 1.23, 38.01], [4.53, 2.91, 38.0], [4.53, 0.43, 36.51], [3.32, 3.72, 36.48], [1.06, 2.1, 36.48], [3.38, 1.23, 34.93], [0.98, 19.47, 34.92], [2.18, 2.9, 34.9], [2.17, 0.43, 33.38], [0.96, 2.11, 33.38], [3.39, 3.72, 33.39], [1.04, 19.47, 31.79], [3.27, 1.29, 31.79], [4.49, 2.94, 31.73], [4.47, 0.44, 30.22], [3.26, 3.95, 30.4], [1.01, 2.03, 30.39], [3.46, 16.27, 40.9], [0.91, 14.36, 40.9], [2.19, 17.8, 41.29], [2.19, 15.31, 39.64], [0.95, 16.96, 39.6], [3.43, 18.63, 39.6], [1.06, 14.51, 38.01], [3.32, 16.12, 38.01], [4.53, 17.8, 38.0], [4.53, 15.32, 36.51], [3.32, 18.61, 36.48], [1.06, 16.98, 36.48], [3.38, 16.13, 34.92], [0.98, 14.51, 34.93], [2.18, 17.8, 34.89], [2.17, 15.31, 33.37], [0.97, 16.99, 33.37], [3.39, 18.61, 33.39], [1.04, 14.49, 31.77], [3.3, 16.15, 31.78], [4.55, 17.78, 31.71], [4.42, 15.28, 30.14], [3.22, 18.72, 30.45], [1.05, 16.85, 30.32]], "largest_force_eV_per_A": 0.078}, "notes_on_the_results": {"warnings": ["Spin–orbit coupling may close or invert ErAuSn's gap, so its edges may be out by a few tenths of an eV.", "The Fermi level has reached r²SCAN's own conduction band, whose carriers hold it back, so the barriers are less sure. The edges are read just behind the relaxed atoms.", "A negative barrier's size isn't reliable, since the edges were corrected after the charge had settled, and the k-mesh misses the band's extremum. It means that there is little or no barrier, and that the other is about the gap.", "The joined cell has rearranged, moving an atom of Sn in ErAuSn by 1.4 Å, and another search could end elsewhere.", "The comparison with measurements ranked the pairs of endings by their works of separation less the learned potential's costs of cutting their faces, and wasn't repeated with this ranking.", "The comparison with measurements had no search of the whole zone, and took every spin–orbit shift from r²SCAN, so it doesn't test how the edges of ErAuSn are found here."], "why_null": "Values of other_endings that aren't known to be sound are left out."}, "run_times": ["structure search with the learned potential PET-MAD and D3 (186 atoms): 292 s on 16 vCPUs (AMD EPYC).", "r²SCAN+rVV10 potentials and edges of a bulk crystal in our DFT code (3 atoms): 11 s on 16 vCPUs (AMD EPYC).", "HSE06 band edges of a bulk crystal in our DFT code (3 atoms): 78 s on 16 vCPUs (Intel Xeon).", "r²SCAN+rVV10 relaxation of a slab in our DFT code, 5 runs (90 to 186 atoms): 198 to 2,218 s each on 16 vCPUs (Intel Xeon).", "r²SCAN+rVV10 single point of a slab in our DFT code, 2 runs (186 atoms): 440 to 605 s each on 60 vCPUs (Intel Xeon).", "r²SCAN+rVV10 single point of a slab in our DFT code, 3 runs (90 to 96 atoms): 123 to 389 s each on 16 vCPUs (Intel Xeon).", "r²SCAN+rVV10 single points of two or three slabs that differ in their far faces, for the ranking, in our DFT code (24 to 36 atoms): 126 s on 16 vCPUs (Intel Xeon).", "HSE06 band edges of ErAuSn, at listed points and over the zone, in our DFT code (3 atoms): 13 s on 16 vCPUs (AMD EPYC).", "HSE06 band edges of ErAuSn over the zone, without and with spin–orbit coupling, each started from r²SCAN, in our DFT code (3 atoms): 47 s on 16 vCPUs (Intel Xeon)."]}